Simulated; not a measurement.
{"material": "amorphous Si₅₀La₄₁Ti₉ oxynitride with 33% N", "family": "silicate, aluminate and oxynitride glasses", "design": {"Al": 0, "Mg": 0, "Sr": 0, "La": 41, "Y": 0, "Sc": 0, "Ta": 0, "Ti": 9, "nitrogen": 33}, "nominal_atomic_percent": {"Si": 19.68, "La": 16.14, "Ti": 3.54, "O": 40.63, "N": 20.01}, "method": "One small cell of this glass, which a learned potential quenched from the melt. r²SCAN in the DFT code relaxed the atoms without spin, in a cell whose volume the potential had set, and HSE06 was run on the result. A gap lies between a cell's highest filled and lowest empty levels at Γ, so tail and defect states count. The formation energy is from the elements' crystals and O₂ and N₂ molecules, with no correction. The quench is many orders of magnitude faster than any real melt's, and the glass has no hydrogen or pores, so a deposited film may be denser or lighter. This composition may crystallise, unmix or lose nitrogen when it is really melted.", "check_against_measurements": "None of these values has been checked against measurements.", "atoms_in_the_cell": {"La": 12, "N": 16, "O": 32, "Si": 16, "Ti": 3}, "shows_crystalline_order": false, "formation_energy_ev_per_atom": -2.629, "r2scan_gap_ev": 2.595, "hse06_gap_ev": 3.65, "relaxation": {"converged": true, "steps": 7, "energy_change_ev": -0.15, "largest_force_left_ev_per_angstrom": 0.032}, "structure_from_the_learned_potential": {"cubic_cell_side_angstrom": 10.367, "positions_angstrom": {"La": [[5.955, 4.879, 2.792], [5.404, 5.162, 9.375], [6.08, 9.112, 3.313], [3.281, 1.866, 1.164], [1.07, 1.726, 5.968], [1.572, 5.107, 9.028], [6.883, 0.703, 9.822], [3.607, 4.809, 5.957], [9.205, 7.742, 8.36], [3.052, 9.026, 8.186], [10.082, 2.926, 2.311], [9.867, 9.197, 1.476]], "N": [[1.293, 6.362, 4.881], [2.249, 1.016, 3.506], [2.504, 6.448, 1.935], [9.567, 4.36, 0.23], [9.906, 8.366, 6.113], [5.316, 7.003, 1.333], [8.669, 8.542, 3.556], [7.295, 9.662, 5.647], [7.871, 6.265, 1.734], [1.157, 8.535, 3.058], [8.689, 5.61, 5.25], [6.182, 4.726, 6.428], [4.798, 2.464, 3.193], [7.355, 3.394, 8.736], [9.396, 0.644, 5.067], [10.219, 5.928, 2.602]], "O": [[1.348, 7.236, 7.542], [10.038, 7.085, 0.136], [1.034, 1.415, 0.617], [1.461, 4.166, 6.836], [3.66, 5.719, 8.189], [3.808, 8.818, 2.502], [7.219, 2.104, 6.285], [9.948, 2.353, 8.791], [3.771, 4.998, 3.645], [9.609, 4.94, 7.966], [7.282, 3.03, 2.16], [6.559, 6.629, 4.363], [4.467, 0.915, 9.485], [3.288, 2.559, 5.421], [0.006, 9.976, 9.271], [0.107, 3.492, 4.645], [2.216, 8.911, 5.664], [5.892, 0.706, 1.563], [7.422, 9.409, 8.308], [4.408, 0.083, 4.542], [3.205, 8.155, 10.294], [1.91, 3.737, 2.013], [7.407, 8.853, 0.902], [4.22, 4.4, 1.102], [2.997, 3.1, 9.298], [5.049, 8.876, 7.191], [7.079, 1.048, 3.809], [4.992, 2.758, 7.642], [7.148, 7.269, 6.859], [8.956, 1.056, 0.567], [2.704, 1.027, 7.618], [7.082, 6.765, 9.587]], "Si": [[6.558, 3.271, 7.225], [3.761, 1.958, 8.427], [7.746, 0.937, 5.308], [1.25, 6.827, 3.125], [9.021, 9.303, 5.071], [3.775, 1.58, 4.226], [10.245, 1.121, 9.869], [6.262, 1.861, 2.651], [1.084, 7.732, 5.958], [3.702, 7.611, 1.362], [7.124, 5.983, 5.816], [3.052, 4.862, 2.183], [9.002, 3.813, 9.037], [9.429, 5.846, 1.049], [6.624, 8.854, 6.993], [6.883, 7.313, 0.742]], "Ti": [[8.635, 6.676, 3.583], [2.557, 9.547, 3.807], [0.085, 4.938, 5.715]]}}, "structure_relaxed_by_dft": {"cubic_cell_side_angstrom": 10.367, "positions_angstrom": {"La": [[5.954, 4.882, 2.811], [5.373, 5.161, 9.387], [6.083, 9.093, 3.355], [3.315, 1.876, 1.14], [1.088, 1.72, 5.958], [1.554, 5.078, 8.989], [6.903, 0.652, 9.875], [3.61, 4.769, 5.955], [9.192, 7.763, 8.35], [3.06, 9.014, 8.187], [10.067, 2.922, 2.261], [9.88, 9.156, 1.508]], "N": [[1.266, 6.382, 4.869], [2.263, 0.994, 3.509], [2.499, 6.458, 1.917], [9.539, 4.354, 0.227], [9.931, 8.416, 6.144], [5.291, 7.006, 1.28], [8.676, 8.495, 3.585], [7.318, 9.647, 5.645], [7.855, 6.266, 1.731], [1.18, 8.542, 3.07], [8.696, 5.632, 5.255], [6.191, 4.72, 6.412], [4.806, 2.486, 3.202], [7.334, 3.371, 8.745], [9.405, 0.636, 5.009], [10.211, 5.957, 2.575]], "O": [[1.336, 7.207, 7.538], [10.02, 7.081, 0.11], [1.069, 1.458, 0.569], [1.446, 4.138, 6.81], [3.641, 5.75, 8.179], [3.832, 8.79, 2.557], [7.255, 2.11, 6.266], [9.908, 2.341, 8.813], [3.763, 5.022, 3.646], [9.603, 4.904, 7.953], [7.298, 3.023, 2.194], [6.531, 6.655, 4.386], [4.519, 0.955, 9.485], [3.276, 2.513, 5.428], [10.315, 9.985, 9.324], [0.088, 3.492, 4.62], [2.23, 8.915, 5.686], [5.875, 0.721, 1.585], [7.393, 9.415, 8.292], [4.433, 0.083, 4.539], [3.168, 8.302, 10.356], [1.912, 3.735, 2.026], [7.415, 8.855, 0.89], [4.221, 4.394, 1.112], [3.064, 3.127, 9.275], [5.034, 8.85, 7.153], [7.063, 1.024, 3.811], [4.996, 2.738, 7.579], [7.154, 7.27, 6.867], [8.988, 1.092, 0.654], [2.709, 1.018, 7.651], [7.096, 6.756, 9.584]], "Si": [[6.561, 3.26, 7.213], [3.791, 1.956, 8.411], [7.759, 0.93, 5.294], [1.246, 6.832, 3.118], [9.029, 9.301, 5.078], [3.791, 1.567, 4.214], [10.228, 1.128, 9.902], [6.268, 1.867, 2.672], [1.087, 7.747, 5.976], [3.695, 7.643, 1.362], [7.13, 5.991, 5.816], [3.048, 4.867, 2.184], [8.98, 3.8, 9.033], [9.406, 5.854, 1.03], [6.607, 8.846, 6.985], [6.871, 7.313, 0.729]], "Ti": [[8.635, 6.659, 3.58], [2.572, 9.545, 3.826], [0.083, 4.924, 5.67]]}}, "run_times": ["a learned potential's quench at 7 K/ps in LAMMPS, 4 melts to a run, 4 runs (399 to 401 atoms): 3,867 to 3,910 s each on 4 vCPUs (AMD EPYC).", "a learned potential's quench of 6 small cells in LAMMPS (79 atoms): 217 s on 4 vCPUs (AMD EPYC).", "r²SCAN relaxation, 6 runs (79 to 81 atoms): 48 to 224 s each on 16 vCPUs (AMD EPYC, Intel Xeon).", "r²SCAN single point, 6 runs (79 to 81 atoms): 7 to 12 s each on 16 vCPUs (AMD EPYC, Intel Xeon).", "HSE06 single point, 6 runs (79 to 81 atoms): 15 to 41 s each on 16 vCPUs (AMD EPYC, Intel Xeon)."]}